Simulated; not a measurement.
{"property": "nucleation of a metal on a surface: a small cluster, flat against heaped", "metal": "Ir", "atoms": 2, "substrate": "bare GaN(10-10)", "series": ["Ir clusters on bare GaN(10-10), by the number of atoms", "Clusters of 2 atoms on bare GaN(10-10), by the metal", "Clusters of 2 Ir atoms, by the substrate"], "slab": "The slab was cut from the bulk crystal, with 4 bilayers and a bare, relaxed back. The lowest 2 are held. Its cell has 96 atoms.", "method": "Plane-wave PAW DFT, with a dipole correction, a 2×2 k-mesh and 0.03 eV of Gaussian smearing, from which the energies are extrapolated to none. r²SCAN+rVV10 (cutoff 570 eV) chose the structures. PBEsol (510 eV) and rev-vdW-DF2 (510 eV) relaxed those again wherever they give a value, with no wider search. All are on r²SCAN+rVV10's lattice. HSE06+D3(BJ) (510 eV) gives single points on r²SCAN+rVV10's structures. In the DFT code each final energy had a search for lower electronic states with collinear spins, which doesn't try every magnetic order. There is no spin–orbit, zero-point or thermal term, and no vibrations were calculated. The free atom is in each method's lowest state, which needn't be the real atom's.", "search": "The learned potentials PET-MAD-S v1.6.0 and PET-OMat-S v1.0.0 (with D3) and a third one relaxed 350 random, grown and altered starts, and any that split or came within 4.3 Å of its periodic image was dropped. r²SCAN+rVV10 at 450 eV on a 1×1 k-mesh shifted off Γ began to relax 13 of their low structures, and went on with 3, of which 2 had the full settings. A potential also chose some of the relaxations' steps, but every structure here ends on DFT's own forces (at most 0.06 eV/Å, or 0.08 in the other relaxed methods).", "definitions": "A cluster is heaped if an atom sits on top of others, or stands over 1.2 Å above one and clearly further from the slab, so an upright one counts. Any other is called flat, and can be tilted, puckered or even three-dimensional. Either may be a saddle. One under which a bond of the slab has parted counts apart, as reacted. Reactions, alloying and defects weren't searched for. But for their difference, the energies are of the lower of flat and heaped, and a positive binding is a gain.", "known_errors": "This method missed our own marks against measurements. In r²SCAN+rVV10, dimers' binding on metals had a median error of 47% (0.09 eV; always guessing the measured median gives 34%), too strong in 6 of 14, with the right sign in 10 of 11 changes over 0.1 eV. Lone atoms' binding, nearly all on metals, had a median error of 26% (0.53 eV; always guessing the measured median gives 15%), too strong in 21 of 26, with the right sign in 48 of 62 changes over 0.1 eV. Whether the flat cluster of six is the lower gave the observed wetting in 50 of 59 pairs, and wrongly said 'wets' in 9 and 'does not wet' in 0, while guessing that metals alone are wetted gets 50. No nitride, silica or passivated face was among these. A search of twice the effort from another seed, on 25 random pairs of this sort, ended over 0.1 eV lower for 8 of 129 structures and as much higher for 1 (by at most 1.2 eV, or 11% of that one's binding against free atoms). It found 6 forms that the first hadn't, and missed 3. With a denser mesh (and a metal one layer thicker) or a wider sheet, the binding per atom of 12 clusters of four against free atoms moved by at most 0.09 eV (2%). Heaped less flat moved by at most 0.11 eV (10% of its mean size), but for one case whose new search missed the lowest heap, by 2.0 eV.", "energies_eV": {"heaped less flat, for the whole cluster (positive if flat is lower)": {"r²SCAN+rVV10": 1.99, "PBEsol": 1.95, "rev-vdW-DF2": 1.98, "HSE06+D3(BJ)": 2.02}, "binding per atom, against lone adatoms": {"r²SCAN+rVV10": 1.02, "PBEsol": 1.18, "rev-vdW-DF2": 1.09, "HSE06+D3(BJ)": 0.93}, "binding of the last atom, against a lone adatom": {"r²SCAN+rVV10": 2.04, "PBEsol": 2.37, "rev-vdW-DF2": 2.17, "HSE06+D3(BJ)": 1.87}, "energy per atom over the bulk metal": {"r²SCAN+rVV10": 2.78, "PBEsol": 2.99, "rev-vdW-DF2": 2.66}, "binding per atom, against free atoms": {"r²SCAN+rVV10": 4.8, "PBEsol": 5.39, "rev-vdW-DF2": 5.05, "HSE06+D3(BJ)": 4.49}}, "agreement_on_the_sign": {"heaped less flat, for the whole cluster (positive if flat is lower)": "all 4 methods agree", "binding per atom, against lone adatoms": "all 4 methods agree"}, "structures_in_r²SCAN+rVV10": {"surface_cell_ang": [[10.85, 0.0], [-4.94, 9.09]], "flat": {"shape": "a line", "raised_atoms": 0, "distances_between_neighbours_ang": [2.4], "each_atom's_nearest_in_the_slab_ang": ["N 1.98", "N 1.98"], "heights_over_the_clean_slab's_highest_atom_but_H_ang": [1.58, 1.58], "largest_move_of_a_slab_atom_but_H_ang": 0.38, "bader_charge_e": -0.06, "atoms'_Hirshfeld_moments_muB": [-0.3, 0.4], "moment_of_the_cell_muB": 0.0, "highest_filled_and_lowest_empty_level_on_the_mesh_from_the_vacuum_eV": [-5.0, -4.07], "binding_within_the_cluster_lifted_off_and_frozen_eV": 3.69, "binding_of_that_frozen_cluster_to_the_slab_eV": 5.91, "distance_to_its_periodic_image_ang": 8.8, "atoms_from_its_middle_ang": ["Ir -1.05 -0.58 0.00", "Ir 1.05 0.58 0.00"], "nearest_slab_atoms_ang": ["N 1.94 -0.31 -1.53", "N -0.83 -1.81 -1.54", "Ga 0.40 2.47 -1.50", "Ga -2.30 0.99 -1.50", "Ga 0.23 -0.46 -2.54", "N -0.67 1.21 -2.59", "Ga 3.11 1.04 -2.43", "Ga -2.59 -2.06 -2.43"]}, "heaped": {"shape": "a line", "raised_atoms": 1, "distances_between_neighbours_ang": [2.26], "each_atom's_nearest_in_the_slab_ang": ["Ga 3.96", "N 2.23, N 2.23, Ga 2.48, Ga 2.48"], "heights_over_the_clean_slab's_highest_atom_but_H_ang": [3.59, 1.5], "largest_move_of_a_slab_atom_but_H_ang": 0.24, "bader_charge_e": -0.06, "atoms'_Hirshfeld_moments_muB": [1.7, 0.3], "moment_of_the_cell_muB": 2.0, "highest_filled_and_lowest_empty_level_on_the_mesh_from_the_vacuum_eV": [-4.82, -4.06], "binding_within_the_cluster_lifted_off_and_frozen_eV": 4.03, "binding_of_that_frozen_cluster_to_the_slab_eV": 3.57, "distance_to_its_periodic_image_ang": 9.7, "atoms_from_its_middle_ang": ["Ir 0.21 -0.37 1.04", "Ir -0.21 0.37 -1.04"], "nearest_slab_atoms_ang": ["N 0.71 1.70 -2.58", "N -1.84 0.32 -2.58", "Ga 1.67 0.03 -2.62", "Ga -0.96 -1.40 -2.62", "Ga -0.89 1.61 -3.58", "N 0.71 -1.33 -3.57"]}}, "states_in_HSE06+D3(BJ)": {"flat": {"moment_of_the_cell_muB": 0.0, "highest_filled_and_lowest_empty_level_on_the_mesh_from_the_vacuum_eV": [-5.22, -3.53]}, "heaped": {"moment_of_the_cell_muB": 2.0, "highest_filled_and_lowest_empty_level_on_the_mesh_from_the_vacuum_eV": [-5.13, -3.4]}, "clean slab": {"band_edges_from_the_vacuum_on_a_2x2_mesh_through_Gamma_eV": [-6.27, -3.46]}, "D3's_part_of_heaped_less_flat_which_can_jump_with_coordination_eV": 0.21}, "lone_adatom": {"binding_against_the_free_atom_eV": {"r²SCAN+rVV10": 3.78, "PBEsol": 4.2, "rev-vdW-DF2": 3.96, "HSE06+D3(BJ)": 3.56}, "in_r²SCAN+rVV10": {"each_atom's_nearest_in_the_slab_ang": ["N 1.89"], "heights_over_the_clean_slab's_highest_atom_but_H_ang": [1.55], "largest_move_of_a_slab_atom_but_H_ang": 0.4, "bader_charge_e": -0.05, "atoms'_Hirshfeld_moments_muB": [0.9], "moment_of_the_cell_muB": 1.0, "highest_filled_and_lowest_empty_level_on_the_mesh_from_the_vacuum_eV": [-5.25, -3.99]}}, "free_atom's_unpaired_electrons": {"r²SCAN+rVV10": 3.0, "PBEsol": 3.0, "rev-vdW-DF2": 3.0, "HSE06+D3(BJ)": 3.0}, "bulk_metal_cohesive_energy_eV": {"r²SCAN+rVV10": 7.58, "PBEsol": 8.38, "rev-vdW-DF2": 7.71}, "clean_slab_in_r²SCAN+rVV10": {"band_edges_from_the_vacuum_on_a_2x2_mesh_through_Gamma_eV": [-5.87, -3.91]}, "run_times": ["relaxations with a learned potential, and not DFT, 6 runs (97 to 98 atoms): 1 to 11 s each on one shared H100.", "search for a cluster's structures on the learned potential PET-MAD-S v1.6.0, 2 runs (97 to 98 atoms): 214 to 392 s each on 8 vCPUs (AMD EPYC).", "search for a cluster's structures on the learned potential PET-OMat-S v1.0.0, 2 runs (97 to 98 atoms): 202 to 308 s each on 8 vCPUs (AMD EPYC).", "r²SCAN+rVV10 points of a first look at a cluster, in the DFT code, 14 runs (97 to 98 atoms): 140 to 683 s each on 8 vCPUs (AMD EPYC, Intel Xeon).", "r²SCAN+rVV10 points of a first look at a cluster (first steps chosen on PET-MAD-S v1.6.0, corrected to them), in the DFT code, 5 runs (97 to 98 atoms): 153 to 573 s each on 8 vCPUs (AMD EPYC, Intel Xeon).", "r²SCAN+rVV10 points of a first look at a cluster (first steps chosen on PET-OMat-S v1.0.0, corrected to them), in the DFT code (98 atoms): 433 s on 8 vCPUs (Intel Xeon).", "r²SCAN+rVV10 points that relax a cluster, in the DFT code, 3 runs (97 to 98 atoms): 44 to 230 s each on 8 vCPUs (AMD EPYC, Intel Xeon).", "r²SCAN+rVV10 points that relax a cluster (first steps chosen on PET-MAD-S v1.6.0, corrected to them), in the DFT code, 2 runs (97 to 98 atoms): 174 to 681 s each on 8 vCPUs (Intel Xeon).", "r²SCAN+rVV10 points that relax a cluster, with the search for lower states, in the DFT code, 2 runs (97 to 98 atoms): 211 to 2,222 s each on 16 vCPUs (AMD EPYC, Intel Xeon).", "r²SCAN+rVV10 points that relax a cluster, with the search for lower states (first steps chosen on PET-MAD-S v1.6.0, corrected to them), in the DFT code (98 atoms): 1,848 s on 16 vCPUs (Intel Xeon).", "PBEsol points that relax a cluster, with the search for lower states, in the DFT code, 2 runs (97 to 98 atoms): 350 to 460 s each on 16 vCPUs (AMD EPYC, Intel Xeon).", "rev-vdW-DF2 points that relax a cluster, with the search for lower states, in the DFT code, 2 runs (97 to 98 atoms): 144 to 586 s each on 16 vCPUs (AMD EPYC).", "HSE06+D3(BJ) single point of a cluster on its slab, with the search for lower states, in the DFT code, 3 runs (97 to 98 atoms): 53 to 159 s each on one H200.", "r²SCAN+rVV10 single points of a cluster lifted off its slab, with the search for lower states, in the DFT code, 2 runs (2 atoms): 105 to 148 s each on 8 vCPUs (AMD EPYC).", "PBEsol points that relax a cluster, with the search for lower states (first steps chosen on PET-MAD-S v1.6.0, corrected to them), in the DFT code (98 atoms): 273 s on 16 vCPUs (AMD EPYC).", "rev-vdW-DF2 points that relax a cluster, with the search for lower states (first steps chosen on PET-MAD-S v1.6.0, corrected to them), in the DFT code (98 atoms): 559 s on 16 vCPUs (Intel Xeon).", "r²SCAN+rVV10 relaxation of a clean slab (96 atoms): 117 s on 16 vCPUs (AMD EPYC).", "test of whether clusters break a slab's bonds, on the learned potential PET-MAD-S v1.6.0 (100 atoms): 77 s on 4 vCPUs (Intel Xeon).", "test of whether clusters break a slab's bonds, on the learned potential PET-OMat-S v1.0.0 (100 atoms): 155 s on 4 vCPUs (AMD EPYC).", "drawing of a cluster's random starts, 14 runs (97 to 102 atoms): 2 to 3 s each on 4 vCPUs (AMD EPYC).", "PBEsol relaxation of a clean slab, 2 runs (96 atoms): 19 to 77 s each on 16 vCPUs (AMD EPYC).", "rev-vdW-DF2 relaxation of a clean slab, 2 runs (96 atoms): 31 to 127 s each on 16 vCPUs (AMD EPYC).", "r²SCAN+rVV10 single point of a clean slab, with the search for lower states, in the DFT code (96 atoms): 174 s on 16 vCPUs (AMD EPYC).", "r²SCAN+rVV10 states of a free atom in the DFT code (1 atoms): 242 s on 8 vCPUs (AMD EPYC).", "r²SCAN+rVV10 relaxation of a bulk metal in the DFT code (1 atoms): 12 s on 8 vCPUs (AMD EPYC).", "r²SCAN+rVV10 single point of a clean slab, for its band edges, in the DFT code (96 atoms): 9 s on one H200.", "PBEsol single point of a clean slab, with the search for lower states, in the DFT code (96 atoms): 59 s on 16 vCPUs (AMD EPYC).", "PBEsol states of a free atom in the DFT code (1 atoms): 33 s on 8 vCPUs (AMD EPYC).", "PBEsol relaxation of a bulk metal in the DFT code (1 atoms): 8 s on 8 vCPUs (AMD EPYC).", "rev-vdW-DF2 single point of a clean slab, with the search for lower states, in the DFT code (96 atoms): 70 s on 16 vCPUs (AMD EPYC).", "rev-vdW-DF2 states of a free atom in the DFT code (1 atoms): 81 s on 8 vCPUs (AMD EPYC).", "rev-vdW-DF2 relaxation of a bulk metal in the DFT code (1 atoms): 10 s on 8 vCPUs (AMD EPYC).", "HSE06+D3(BJ) single point of a clean slab, with the search for lower states, in the DFT code (96 atoms): 40 s on one H100.", "HSE06+D3(BJ) states of a free atom in the DFT code (1 atoms): 86 s on 8 vCPUs (AMD EPYC).", "HSE06+D3(BJ) single point of a clean slab, for its band edges, in the DFT code (96 atoms): 11 s on one H100."]}